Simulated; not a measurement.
{"material": "ZrO2 with Ge on 12.5% of the cation sites, as a (001) film at -2% biaxial strain", "wanted": "its polar phase's reversal", "method": "Plane-wave PAW r²SCAN+rVV10 relaxations, in a cell of 96 sites, from starts that the learned potential PET-MAD proposed.", "no_result": "No stress-free polar phase was found for this composition, so there was no plane from which to strain a film.", "run_times": ["one phase's search with PET-MAD, and its r²SCAN+rVV10 relaxations, 5 runs (96 atoms): 209 to 583 s each on 4 vCPUs (AMD EPYC).", "one phase's search with PET-MAD, and its r²SCAN+rVV10 relaxations, 5 runs (96 atoms): 208 to 517 s each on 8 vCPUs (AMD EPYC)."]}